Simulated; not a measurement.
{"formula": "KAuAt4O12", "space_group": "C2", "property": "Bader charges", "method": {"name": "r²SCAN, with Bader's analysis of the density", "program": "our DFT code", "known_error": "In our tests on over 100 crystals, our DFT code's and VASP's mean charges of an element differed by 0.01 e in the median, and by about 0.3 e at most, in perchlorates, where our DFT code's match a calculation with all the electrons."}, "notes": ["Sites are numbered by element in the order of the structure's list, and are given only where an element's atoms differ by 0.05 e or more.", "A Bader charge is not an oxidation state: in a salt it's usually smaller, and in an alloy it also counts how the atoms share the space.", "Our own script averages the atoms' charges, and gives any maximum of the density on a bond between two like atoms of a non-metal or metalloid to those atoms.", "The values leave out spin–orbit coupling.", "The remaining notes are on the crystal's structure and ground state.", "Nearly all the compounds of At from which the hull is built are copies of like elements' compounds, so a missing competing phase is likelier than usual.", "Spin–orbit coupling, left out unless a result names it, is strong in At. In our r²SCAN tests it raised four astatides' formation energies by 0.2 eV per At atom, lowered KAtF₄'s by as much, and narrowed the astatides' gaps by up to 0.9 eV.", "In our tests on compounds of Rh, Ir, Pd, Pt or Au with oxygen or a halogen, the gap in r²SCAN was typically 30 to 50% narrower than HSE06's, which may itself be too wide.", "With spin–orbit coupling a gap in r²SCAN is usually too narrow, so it needn't be nearer the real one than the gap without."], "structure": {"cell": {"a": 12.847, "b": 5.551, "c": 7.921, "beta": 106.91}, "sites": [["K", "2a", 0, 0, 0], ["Au", "2b", 0, 0.8369, 0.5], ["At", "4c", 0.1715, 0.527, 0.3194], ["At", "4c", 0.172, 0.5187, 0.8275], ["O", "4c", 0.0236, 0.4295, 0.2121], ["O", "4c", 0.103, 0.8416, 0.7406], ["O", "4c", 0.1275, 0.8473, 0.4058], ["O", "4c", 0.1581, 0.3833, 0.5886], ["O", "4c", 0.1866, 0.7078, 0.1029], ["O", "4c", 0.1931, 0.2015, 0.1403]], "relaxed_in": "r²SCAN", "starting_structure": "a guess, made by putting other elements into another crystal's structure, with its cell estimated from like compounds, by learned potentials and a fit to DFT's volumes"}, "values": {"mean_charges_e": {"K": 0.88, "Au": 1.26, "At": 2.75, "O": -1.1}, "charges_of_unlike_sites_e": {"O1": -1.11, "O2": -1.01, "O3": -1.01, "O4": -1.15, "O5": -1.17, "O6": -1.13}, "mean_basin_volumes_Å3": {"K": 18.0, "Au": 18.3, "At": 15.9, "O": 14.2}}, "ground_state": {"method": "r²SCAN", "program": "our DFT code", "energy_above_hull_meV_per_atom": 0, "magnetic_order": "none"}, "notes_on_the_results": {"notes": ["The remaining notes are on the crystal's structure and ground state.", "The crystal's relaxation began in space group P1 with 18 atoms in the primitive cell, and ended within 0.03 Å of the higher symmetry of space group C2."]}, "run_times": {"this_property": ["Our DFT code, r²SCAN single point with Bader charges (18 atoms, 160 k-points): 42 s on 16 vCPUs (Intel Xeon)."]}}